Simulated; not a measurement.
{"formula": "Ba5AlAt5", "space_group": "C2/m", "property": "orbital make-up of the electronic states", "method": {"name": "r²SCAN+rVV10, with Löwdin's projections of the states", "program": "our DFT code", "known_error": "In our tests on 61 crystals, our DFT code and VASP agreed within 0.05 eV on a centre and 1 point on a share nine times in ten, but another choice of orbitals often changes a share by 10 to 60% of itself, and typically moves a centre by 0.1 eV, or by 0.3 for an early metal's d and 0.7 for a metal's p."}, "notes": ["Our DFT code projects the states on free atoms' orbitals, made orthogonal by Löwdin's method, and our own script averages over energy, so counts and shares are approximate.", "A shell's centre is the mean energy of the middle 80% of its filled states, over all its element's atoms, and its marks are the means around their 10% and 90% points. Its count includes its share of the bonds, so a formally empty shell has one too.", "Energies are from the Fermi level, and states are counted down to −17 eV. A shell may have gaps between its marks, so its centre is a mean and needn't be a level. Weight in a distant band can pull a mark far out, and the centre too.", "Densities of states are of both spins, and are converged to about 5%, except beside narrow peaks and in dips. Those at the Fermi level are averaged over about 0.1 eV, so beside a steep edge they take in its tail.", "The rest of the states lies in shells that aren't named, such as most elements' outer s, or in no orbital, as between the atoms. Most metals' empty p shells aren't projected on, so their neighbours' counts and shares take in part of that weight.", "The empty d shell of Ba is projected on for the shares, and not for the counts.", "The d shell of Ba is wide enough to take in part of the neighbours' states, so its weight at the Fermi level can be too high.", "These states are calculated without spin–orbit coupling, which would split At 6p and Ba 5p.", "The remaining notes are on the crystal's structure and ground state.", "Nearly all the compounds of At from which the hull is built are copies of like elements' compounds, so a missing competing phase is likelier than usual.", "Spin–orbit coupling, left out unless a result names it, is strong in At. In our r²SCAN tests it raised four astatides' formation energies by 0.2 eV per At atom, lowered KAtF₄'s by as much, and narrowed the astatides' gaps by up to 0.9 eV."], "caution": "The crystal's structure or ground state is in some doubt; see the notes after the results.", "values": {"filled_shells": {"Ba 5p": {"electrons_per_atom": 5.9, "centre_eV": -14.82, "lower_mark_eV": -15.0, "upper_mark_eV": -14.5}, "Al 3p": {"electrons_per_atom": 3.9, "centre_eV": -0.34, "lower_mark_eV": -1.8, "upper_mark_eV": -0.1}, "At 6p": {"electrons_per_atom": 5.7, "centre_eV": -4.51, "lower_mark_eV": -5.1, "upper_mark_eV": -3.9}}, "states_at_the_fermi_level_per_eV_per_atom": 0.18, "mean_states_per_eV_per_atom_in_ranges_from_the_fermi_level": {"−1.5 to 0 eV": 0.36, "−0.3 to 0 eV": 0.77, "0 to 0.3 eV": 0.18, "0 to 1.5 eV": 0.61}, "shares_at_the_fermi_level_percent": {"Ba 5d": 54, "Al 3p": 35, "At 6p": 3, "the rest": 9}, "states_at_the_fermi_level_per_eV_per_atom_of_its_element": {"Ba 5d": 0.22, "Al 3p": 0.71, "At 6p": 0.011}}, "structure": {"cell": {"a": 16.116, "b": 7.112, "c": 10.21, "beta": 109.22}, "sites": [["Ba", "2a", 0, 0, 0], ["Ba", "4i", 0.3456, 0, 0.1522], ["Ba", "4i", 0.3484, 0, 0.6888], ["Al", "2b", 0, 0.5, 0], ["At", "2d", 0, 0.5, 0.5], ["At", "4i", 0.1629, 0, 0.8165], ["At", "4i", 0.1811, 0, 0.3407]], "relaxed_in": "r²SCAN+rVV10", "starting_structure": "a guess, made by putting other elements into another crystal's structure, with its cell estimated from like compounds, by learned potentials and a fit to DFT's volumes"}, "ground_state": {"method": "r²SCAN+rVV10", "program": "our DFT code", "energy_above_hull_meV_per_atom": 26, "magnetic_order": "none"}, "notes_on_the_results": {"notes": ["Within 1.5 eV of the Fermi level the density of states, per eV and atom and averaged over about 0.1 eV, is highest (1.47) at −0.30 eV. It stays above half of that from −0.47 to −0.12 eV. Unaveraged, it is under 0.002, as in a gap or a very light band, from about −3.60 to −0.75 eV.", "The remaining notes are on the crystal's structure and ground state.", "The ground state's bands, in r²SCAN+rVV10, touch or overlap only slightly, and that functional can close a real gap."]}, "run_times": {"this_property": ["Our DFT code, r²SCAN+rVV10 single point with density of states, 2 runs (11 atoms, 144 k-points, 700-point k-mesh for the density of states): 2.5 to 2.8 min each on 16 vCPUs (Intel Xeon).", "Of these, the runs added for the analysis of the shells (methods run: r²SCAN+rVV10) used 40 vCPU-minutes.", "Of these, the runs added for the analysis of the Fermi level (methods run: r²SCAN+rVV10) used 45 vCPU-minutes.", "A calculation may also rest on runs that weren't added for it."]}}